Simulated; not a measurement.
{"reaction": "IrCl(CO)3 + Al(N(CH3)2)3 → Ir(N(CH3)2)(CO)3 + Al(N(CH3)2)2Cl", "what": "Exchange of ligands in the gas: Cl on Ir changes places with N(CH3)2 on the Al of Al(N(CH3)2)3.", "about": "One reaction of two uncharged molecules in the gas. The first is a precursor for atomic layer or chemical vapour deposition, a fragment of one or the product of its earlier exchanges, and the other a co-reactant, etchant, by-product or radical that it may meet. Such reactions run where doses overlap, and are only analogues of those on a surface. The reaction was listed by rule, so the same pair may react faster in another way, and its molecules may never have been made. Each is taken as a monomer, though some, such as BH3 and many of Al's, dimerise. Formulas show which atoms are joined, and no multiple bonds.", "method": {"program": "PySCF 2.15.1, in Gaussian basis sets with density fitting. Elements beyond Kr have scalar-relativistic core potentials, and lighter ones no relativity.", "search": "The learned potential OrbMol-v2 searched each molecule's shapes, conformers and spins. It sought the path from random guesses with the bonds half made, and by drawing the free molecules together, and followed each saddle down on both sides. Isomers of one complex are taken to interconvert freely.", "structures": "The lowest few forms of each molecule and the lowest path's saddles were relaxed in ωB97X-D3(BJ), in def2-TZVP with def2-SVP on C and H. So were that path's intermediates, and the reactants' complex and the deepest one where the potential binds them by over 34 kJ/mol, in one whole spin. That functional also gave the harmonic vibrations (by finite differences), the dipoles, the Mayer bond orders and the Hirshfeld charges, whose free atoms are spherical, spin-restricted Hartree–Fock ones.", "energies": "Single points on those structures in def2-TZVPD, with no counterpoise correction. ωB97M-V is the main method, and each molecule has the spin that is lowest in it. Open shells are unrestricted, and so is a singlet saddle, pair's complex or molecule with a partly filled d shell, where ωB97X-D3(BJ) finds that lower. Those states were tested for stability only in that functional, from which the others start. The d⁰ molecules of Cr, Ru and Os were tested too, unless a doubt says otherwise, but are taken as open shells only where all four functionals prefer that by 8 kJ/mol or more, since exact exchange favours it. Other singlet molecules are restricted and untested. r²SCAN has no exact exchange, and usually puts barriers too low. Spin–orbit coupling is left out, but for the levels of free O, OH and halogen atoms, which are from separate first-order PBE0 runs in our DFT code.", "thermal_terms": "Ideal gases at 1 bar, of rigid rotors with unscaled harmonic vibrations, each in one conformer. The entropy of modes under about 100 cm⁻¹ is damped by Grimme's formula. All the methods share these terms.", "rates": "Transition-state theory from the free reactants over each saddle, with Eckart's tunnelling. That is in series with their meeting, as hard spheres 5 Å across, and with the products' parting, by detailed balance with such a meeting (or for a single product, with its falling apart at kT/h). They're forward rates, in the limit of high pressure, with any complex in a steady state. An error of 10 kJ/mol changes one eightfold at 300 °C. The shared entropies' error can be tenfold too, and isn't in the spread."}, "known_errors": ["Against measurements on small molecules, ωB97M-V missed three of our five marks. Its reaction enthalpies are off by 7 kJ/mol on average (8%) in 27 cases with no transition metal, which passed, and by 20 (24%) in 14 with one, which missed. Its 16 rates of abstraction are off threefold on average, which passed. Its 12 other rates are off twentyfold, and their changes between like cases by 106%, which missed. The worst are its only two of transition metals: Ti(NMe2)4 with NH3 is ten million times too slow, for no known reason, and Fe(CO)4 with H2, which changes spin, 20,000 times too fast. Its 20 activation energies are off by 7 kJ/mol (42%), which missed. In that order CCSD(T), which lacks that Ti case, is off by 6%, 16%, elevenfold, eightfold and 21%. Four more cases have no calculated rate. Nearly all the rates are of silanes and germanes, and none is of Mo, W, Ru, Rh or Ir, nor of an exchange between centres, a silylation, an addition to an oxo or a transfer of O.", "In 47 random cases with a rate, most of them small, a separate search from other random starts gave one over ten times higher in 1 (2%), by 300,000 times, and over ten times lower in 2.", "DFT refines only the potential's lowest saddle for a stage, unless that fails. "], "molecules": {"IrCl(CO)3": {"spin": "singlet", "reacting_bonds": ["Ir–Cl 2.33 Å, order 0.75"], "charges_e": ["Ir -0.00"], "dipole_D": 2.78, "symmetry_number": 2}, "Al(N(CH3)2)3": {"spin": "singlet", "reacting_bonds": ["Al–N 1.78 Å, order 1.11"], "charges_e": ["Al +0.58"], "dipole_D": 0.0, "symmetry_number": 6}, "Ir(N(CH3)2)(CO)3": {"spin": "singlet", "reacting_bonds": ["Ir–N 1.98 Å, order 0.78"], "charges_e": ["Ir +0.05"], "dipole_D": 1.33, "symmetry_number": 1}, "Al(N(CH3)2)2Cl": {"spin": "singlet", "reacting_bonds": ["Al–Cl 2.10 Å, order 1.13"], "charges_e": ["Al +0.57"], "dipole_D": 2.26, "symmetry_number": 2}}, "reaction_enthalpy_at_298_K_kJ_mol": {"ωB97M-V": 20.4, "PW6B95-D3(BJ)": 13.1, "PBE0-D3(BJ)": 5.0, "r²SCAN-D4": -7.2, "range": "27.6 kJ/mol, 242% of their mean size", "signs": "differ"}, "of_which_zero_point_kJ_mol": 2.1, "reaction_entropy_at_298_K_J_mol_K": 9.9, "ωB97M-V_reaction_free_energy_at_1_bar_kJ_mol": {"100 °C": 16.7, "200 °C": 15.7, "300 °C": 14.8, "400 °C": 13.8}, "paths": [{"whole_spin": "singlet", "tries": 100, "path": "The lowest found. A lower one may exist.", "stages": [{"no_barrier": "On the potential the free reactants can fall together into the products' complex with no barrier. ωB97X-D3(BJ) single points at 21 places on that approach, from +4 to -159 kJ/mol over those molecules in their lowest spins, show none over 4 kJ/mol, though one between two of them wouldn't show, and that functional and basis tend to bind more than ωB97M-V does."}], "lowest_complexes_found": [{"what": "the products' complex", "enthalpy_over_the_free_reactants_at_298_K_kJ_mol": {"ωB97M-V": -174.1, "PW6B95-D3(BJ)": -167.3, "PBE0-D3(BJ)": -176.9, "r²SCAN-D4": -182.6, "range": "15.3 kJ/mol, 9% of their mean size", "signs": "agree"}, "entropy_at_298_K_J_mol_K": -219.8, "parting": ["Ir–Cl 4.67 Å, order 0.00", "Al–N 1.92 Å, order 0.73"], "forming": ["Ir–N 2.16 Å, order 0.40", "Al–Cl 2.14 Å, order 1.14"], "other_bonds_between_the_two": ["Ir–N 2.16 Å, order 0.40"], "charge_on_the_first_reactants_atoms_e": -0.1}]}], "rates": {"no_saddle": "The methods enter only by the reaction's free energy, so their agreement says nothing of the rate's error.", "°C": [100, 200, 300, 400], "log10_rate_constant_cm3_per_molecule_and_s": {"ωB97M-V": [-12.0, -11.4, -10.9, -10.6], "PW6B95-D3(BJ)": [-11.0, -10.6, -10.3, -10.2], "PBE0-D3(BJ)": [-10.1, -9.9, -9.8, -9.8], "r²SCAN-D4": [-9.7, -9.6, -9.6, -9.6], "range": [2.3, 1.8, 1.3, 1.0]}, "ωB97M-V_log10_chance_per_collision": [-2.3, -1.7, -1.4, -1.1], "ωB97M-V_limited_at_300_°C_by": "the products' parting, so this is only a ceiling, and the need to line up can make the real rate far lower"}, "doubts": ["Some of these results are doubtful; see the notes after them."], "notes_on_the_results": {"doubts": ["At 100 °C and 1 bar a complex's free energy in ωB97M-V is 92 kJ/mol under both the free reactants' and the products'. So once collisions have cooled it the pair can be held there, and the products may come far more slowly than this rate, which counts only free reactants."]}, "run_times": ["search over shapes, conformers and spins, with the learned potential OrbMol-v2, 3 runs (8 to 20 atoms): 31 to 59 s each on 4 vCPUs (AMD EPYC, Intel Xeon).", "ωB97X-D3(BJ) relaxations and vibrations, and single points in four functionals, in PySCF, 2 runs (8 to 28 atoms): 1,302 to 3,676 s each on 16 vCPUs (AMD EPYC, Intel Xeon).", "search over shapes, conformers and spins, with the learned potential OrbMol-v2 (28 atoms): 123 s on 16 vCPUs (AMD EPYC).", "ωB97X-D3(BJ) relaxations and vibrations, and single points in four functionals, in PySCF, 2 runs (16 to 20 atoms): 1,005 to 1,113 s each on 8 vCPUs (AMD EPYC).", "search for a reaction's path, with the learned potential OrbMol-v2 (36 atoms): 2,294 s on 16 vCPUs (AMD EPYC).", "ωB97X-D3(BJ) single points along a path, in PySCF (36 atoms): 3,068 s on 32 vCPUs (Intel Xeon).", "ωB97X-D3(BJ) relaxation of a complex, its vibrations, and single points in four functionals, in PySCF (36 atoms): 13,791 s on 32 vCPUs (Intel Xeon).", "ωB97X-D3(BJ) relaxation of a complex, in PySCF (36 atoms): 14,413 s on 32 vCPUs (AMD EPYC)."]}